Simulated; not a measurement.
{"series": "The cleavage of LiNbO3-type crystals on (1 0 -1 1)", "what_changes": "the crystal", "about": "These values are gathered from the members' own records, and the series may have further members that aren't given here. A pair of members is compared in the methods that have both. The methods disagree on it if two put it in opposite orders, each by more than any stated margin, and it's otherwise too close to tell if one is within that margin. Signs are counted likewise. A percentage is null where the mean size is within the margin. Agreement between methods doesn't show that they're right.", "quantities": [{"quantity": "the lowest relaxed work of separation, in J/m²", "methods_and_checks": ["The work of separation is the energy to part the crystal at a cut, per unit area, and so is the sum of the two new faces' energies. The rigid one moves the two sides apart with no atom relaxed, and the traction is its slope with the opening. r²SCAN relaxed a member in VASP 6.6.1 (a patched build), and any other functional is a single point on its structures, strained to its own lattice but for HSE06 and r²SCAN+rVV10. On the cases calculated so far, the main method missed its check against published measurements, most of them taken from abstracts or at second hand: Griffith's toughness was off by 31% (0.18 MPa√m) at the median of 37 measured planes of brittle crystals, and too low in 25, and the order was right in 92% of the pairs whose measurements differ by over 30%. The plane of lowest toughness was one that is seen to cleave most readily in 36 of 47 crystals."], "members": [{"member": "LiNbO3", "note": "The narrow slab's relaxation reaches its held middle, whose bonds changed by up to 3.4% and whose forces reach 0.9 eV/Å. So a thicker slab may give a lower work. Atoms over 2 Å below the narrow slab's faces moved by up to 1.9 Å, which in a metastable crystal may begin another phase. Part of the gain would then be the crystal's, and grow with the slab's thickness. The cut's two faces differ, and charge or a field can pass between them through so thin a slab. The work may then depend on its thickness. The wider slab's relaxation reaches its held middle, whose bonds changed by up to 3.7% and whose forces reach 1.3 eV/Å. So a thicker slab may give a lower work. ", "r2SCAN": 2.18, "PBEsol": 1.997, "r2SCAN+rVV10": 2.6, "HSE06": 1.841}, {"member": "LiTaO3", "note": "The narrow slab's relaxation reaches its held middle, whose bonds changed by up to 1.9% and whose forces reach 2.0 eV/Å. So a thicker slab may give a lower work. Atoms over 2 Å below the narrow slab's faces moved by up to 3.4 Å, which in a metastable crystal may begin another phase. Part of the gain would then be the crystal's, and grow with the slab's thickness. The cut's two faces differ, and charge or a field can pass between them through so thin a slab. The work may then depend on its thickness. The rigid cut has no gap, as is usual for a polar cut, whose work may be much lower with a stepped cut in a larger cell than was searched. The wider slab's relaxation reaches its held middle, whose bonds changed by up to 4.2% and whose forces reach 2.7 eV/Å. So a thicker slab may give a lower work.", "r2SCAN": 2.86, "PBEsol": 2.63, "r2SCAN+rVV10": 3.31, "HSE06": 2.48}], "agreement": {"margin": 0.03, "all methods": {"on_each_member's_sign": {"agree": 2, "disagree": 0}, "on_each_pair's_order": {"agree": 1, "disagree": 0}}, "PBEsol against r2SCAN": {"on_each_member's_sign": {"agree": 2, "disagree": 0}, "on_each_pair's_order": {"agree": 1, "disagree": 0}, "mean_difference": -0.207, "mean_absolute_difference_as_percent_of_the_mean_size": 8.2, "mean_absolute_difference_in_changes_between_members_as_percent_of_their_mean_size": 6.9}, "r2SCAN+rVV10 against r2SCAN": {"on_each_member's_sign": {"agree": 2, "disagree": 0}, "on_each_pair's_order": {"agree": 1, "disagree": 0}, "mean_difference": 0.435, "mean_absolute_difference_as_percent_of_the_mean_size": 17.3, "mean_absolute_difference_in_changes_between_members_as_percent_of_their_mean_size": 4.4}, "HSE06 against r2SCAN": {"on_each_member's_sign": {"agree": 2, "disagree": 0}, "on_each_pair's_order": {"agree": 1, "disagree": 0}, "mean_difference": -0.36, "mean_absolute_difference_as_percent_of_the_mean_size": 14.3, "mean_absolute_difference_in_changes_between_members_as_percent_of_their_mean_size": 6.0}}}, {"quantity": "the rigid work of separation, in J/m²", "methods_and_checks": ["The work of separation is the energy to part the crystal at a cut, per unit area, and so is the sum of the two new faces' energies. The rigid one moves the two sides apart with no atom relaxed, and the traction is its slope with the opening. r²SCAN relaxed a member in VASP 6.6.1 (a patched build), and any other functional is a single point on its structures, strained to its own lattice but for HSE06 and r²SCAN+rVV10. On the cases calculated so far, the main method missed its check against published measurements, most of them taken from abstracts or at second hand: Griffith's toughness was off by 31% (0.18 MPa√m) at the median of 37 measured planes of brittle crystals, and too low in 25, and the order was right in 92% of the pairs whose measurements differ by over 30%. The plane of lowest toughness was one that is seen to cleave most readily in 36 of 47 crystals."], "members": [{"member": "LiNbO3", "note": "The narrow slab's relaxation reaches its held middle, whose bonds changed by up to 3.4% and whose forces reach 0.9 eV/Å. So a thicker slab may give a lower work. Atoms over 2 Å below the narrow slab's faces moved by up to 1.9 Å, which in a metastable crystal may begin another phase. Part of the gain would then be the crystal's, and grow with the slab's thickness. The cut's two faces differ, and charge or a field can pass between them through so thin a slab. The work may then depend on its thickness. The wider slab's relaxation reaches its held middle, whose bonds changed by up to 3.7% and whose forces reach 1.3 eV/Å. So a thicker slab may give a lower work. ", "r2SCAN": 4.66, "PBEsol": 4.38, "r2SCAN+rVV10": 5.07}, {"member": "LiTaO3", "note": "The narrow slab's relaxation reaches its held middle, whose bonds changed by up to 1.9% and whose forces reach 2.0 eV/Å. So a thicker slab may give a lower work. Atoms over 2 Å below the narrow slab's faces moved by up to 3.4 Å, which in a metastable crystal may begin another phase. Part of the gain would then be the crystal's, and grow with the slab's thickness. The cut's two faces differ, and charge or a field can pass between them through so thin a slab. The work may then depend on its thickness. The rigid cut has no gap, as is usual for a polar cut, whose work may be much lower with a stepped cut in a larger cell than was searched. The wider slab's relaxation reaches its held middle, whose bonds changed by up to 4.2% and whose forces reach 2.7 eV/Å. So a thicker slab may give a lower work.", "r2SCAN": 6.02, "PBEsol": 5.64, "r2SCAN+rVV10": 6.44}], "agreement": {"margin": 0.03, "all methods": {"on_each_member's_sign": {"agree": 2, "disagree": 0}, "on_each_pair's_order": {"agree": 1, "disagree": 0}}, "PBEsol against r2SCAN": {"on_each_member's_sign": {"agree": 2, "disagree": 0}, "on_each_pair's_order": {"agree": 1, "disagree": 0}, "mean_difference": -0.33, "mean_absolute_difference_as_percent_of_the_mean_size": 6.2, "mean_absolute_difference_in_changes_between_members_as_percent_of_their_mean_size": 7.4}, "r2SCAN+rVV10 against r2SCAN": {"on_each_member's_sign": {"agree": 2, "disagree": 0}, "on_each_pair's_order": {"agree": 1, "disagree": 0}, "mean_difference": 0.415, "mean_absolute_difference_as_percent_of_the_mean_size": 7.8, "mean_absolute_difference_in_changes_between_members_as_percent_of_their_mean_size": 0.7}}}, {"quantity": "the peak of the rigid traction, in GPa", "methods_and_checks": ["The work of separation is the energy to part the crystal at a cut, per unit area, and so is the sum of the two new faces' energies. The rigid one moves the two sides apart with no atom relaxed, and the traction is its slope with the opening. r²SCAN relaxed a member in VASP 6.6.1 (a patched build), and any other functional is a single point on its structures, strained to its own lattice but for HSE06 and r²SCAN+rVV10. On the cases calculated so far, the main method missed its check against published measurements, most of them taken from abstracts or at second hand: Griffith's toughness was off by 31% (0.18 MPa√m) at the median of 37 measured planes of brittle crystals, and too low in 25, and the order was right in 92% of the pairs whose measurements differ by over 30%. The plane of lowest toughness was one that is seen to cleave most readily in 36 of 47 crystals."], "members": [{"member": "LiNbO3", "note": "The narrow slab's relaxation reaches its held middle, whose bonds changed by up to 3.4% and whose forces reach 0.9 eV/Å. So a thicker slab may give a lower work. Atoms over 2 Å below the narrow slab's faces moved by up to 1.9 Å, which in a metastable crystal may begin another phase. Part of the gain would then be the crystal's, and grow with the slab's thickness. The cut's two faces differ, and charge or a field can pass between them through so thin a slab. The work may then depend on its thickness. The wider slab's relaxation reaches its held middle, whose bonds changed by up to 3.7% and whose forces reach 1.3 eV/Å. So a thicker slab may give a lower work. ", "r2SCAN": 27.2, "PBEsol": 26.0, "r2SCAN+rVV10": 28.5}, {"member": "LiTaO3", "note": "The narrow slab's relaxation reaches its held middle, whose bonds changed by up to 1.9% and whose forces reach 2.0 eV/Å. So a thicker slab may give a lower work. Atoms over 2 Å below the narrow slab's faces moved by up to 3.4 Å, which in a metastable crystal may begin another phase. Part of the gain would then be the crystal's, and grow with the slab's thickness. The cut's two faces differ, and charge or a field can pass between them through so thin a slab. The work may then depend on its thickness. The rigid cut has no gap, as is usual for a polar cut, whose work may be much lower with a stepped cut in a larger cell than was searched. The wider slab's relaxation reaches its held middle, whose bonds changed by up to 4.2% and whose forces reach 2.7 eV/Å. So a thicker slab may give a lower work.", "r2SCAN": 35.4, "PBEsol": 33.3, "r2SCAN+rVV10": 36.6}], "agreement": {"margin": 0.3, "all methods": {"on_each_member's_sign": {"agree": 2, "disagree": 0}, "on_each_pair's_order": {"agree": 1, "disagree": 0}}, "PBEsol against r2SCAN": {"on_each_member's_sign": {"agree": 2, "disagree": 0}, "on_each_pair's_order": {"agree": 1, "disagree": 0}, "mean_difference": -1.65, "mean_absolute_difference_as_percent_of_the_mean_size": 5.3, "mean_absolute_difference_in_changes_between_members_as_percent_of_their_mean_size": 11.0}, "r2SCAN+rVV10 against r2SCAN": {"on_each_member's_sign": {"agree": 2, "disagree": 0}, "on_each_pair's_order": {"agree": 1, "disagree": 0}, "mean_difference": 1.25, "mean_absolute_difference_as_percent_of_the_mean_size": 4.0, "mean_absolute_difference_in_changes_between_members_as_percent_of_their_mean_size": 1.2}}}, {"quantity": "Griffith's toughness at its least, in MPa√m", "methods_and_checks": ["The work of separation is the energy to part the crystal at a cut, per unit area, and so is the sum of the two new faces' energies. The rigid one moves the two sides apart with no atom relaxed, and the traction is its slope with the opening. r²SCAN relaxed a member in VASP 6.6.1 (a patched build), and any other functional is a single point on its structures, strained to its own lattice but for HSE06 and r²SCAN+rVV10. On the cases calculated so far, the main method missed its check against published measurements, most of them taken from abstracts or at second hand: Griffith's toughness was off by 31% (0.18 MPa√m) at the median of 37 measured planes of brittle crystals, and too low in 25, and the order was right in 92% of the pairs whose measurements differ by over 30%. The plane of lowest toughness was one that is seen to cleave most readily in 36 of 47 crystals."], "members": [{"member": "LiNbO3", "note": "The narrow slab's relaxation reaches its held middle, whose bonds changed by up to 3.4% and whose forces reach 0.9 eV/Å. So a thicker slab may give a lower work. Atoms over 2 Å below the narrow slab's faces moved by up to 1.9 Å, which in a metastable crystal may begin another phase. Part of the gain would then be the crystal's, and grow with the slab's thickness. The cut's two faces differ, and charge or a field can pass between them through so thin a slab. The work may then depend on its thickness. The wider slab's relaxation reaches its held middle, whose bonds changed by up to 3.7% and whose forces reach 1.3 eV/Å. So a thicker slab may give a lower work. ", "r2SCAN": 0.63}, {"member": "LiTaO3", "note": "The narrow slab's relaxation reaches its held middle, whose bonds changed by up to 1.9% and whose forces reach 2.0 eV/Å. So a thicker slab may give a lower work. Atoms over 2 Å below the narrow slab's faces moved by up to 3.4 Å, which in a metastable crystal may begin another phase. Part of the gain would then be the crystal's, and grow with the slab's thickness. The cut's two faces differ, and charge or a field can pass between them through so thin a slab. The work may then depend on its thickness. The rigid cut has no gap, as is usual for a polar cut, whose work may be much lower with a stepped cut in a larger cell than was searched. The wider slab's relaxation reaches its held middle, whose bonds changed by up to 4.2% and whose forces reach 2.7 eV/Å. So a thicker slab may give a lower work.", "r2SCAN": 0.82}]}]}